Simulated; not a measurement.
{"title": "Fe dissolved in Ta₂AlC", "series": ["Fe in conducting carbides, between the sites", "Fe in conducting carbides, on a metal's site", "Fe in conducting carbides, on a non-metal's site", "Guests in Ta₂AlC, between the sites", "Guests in Ta₂AlC, on the Al site", "Guests in Ta₂AlC, on the C site", "Guests in Ta₂AlC, on the Ta site"], "method": "Plane-wave PAW DFT in our DFT code, in a neutral periodic cell of the ideal crystal, of fixed size, at 0 K, with no zero-point energy or spin–orbit coupling. The learned potential PET-OMat-S 1.0 proposed starting structures, and gives none of the values. r²SCAN relaxed them with quicker settings: a 2×2×2 k-mesh, a smearing of 0.2 eV, coarser grids, larger cores for a host's late metals, and plane waves that fade out around 390 eV. r²SCAN's energies are single points at those structures, on a 6×6×5 mesh (interpolated from a coarser one) with that cutoff at 510 eV and a search for lower electronic and magnetic states, and are extrapolated from a smearing of 0.1 eV to none. PBEsol, RPBE and optB86b-vdW gave single points on the coarse mesh, with spin only where r²SCAN has moments and with those structures stretched to each one's own lattice, and take r²SCAN's correction for the mesh. Tantalum has 13 valence electrons.", "definitions": "A solution energy is that of putting one guest atom in the crystal, and is positive where that costs energy. The guest comes from body-centred cubic Fe, whose atoms' moments, in μB, are 2.6 in r²SCAN, 2.1 in PBEsol, 2.2 in RPBE and 2.1 in optB86b-vdW. A removed host atom joins its own pure element (body-centred cubic Ta; face-centred cubic Al; diamond), so energies for different sites aren't for one equilibrium. A relaxation volume is by how much the defect would swell the crystal at a fixed shape (which the bulk modulus also assumes), from the cell's pressure. The strain energy is roughly what that swelling would take off the solution energy, and hasn't been taken off.", "known_errors": "These solution energies haven't been checked against measurements. In tests, a final mesh 1.6 times as dense moved 9 solution energies by 0.03 eV on average (0.9% of their size, and 0.06 eV at most). Cells of twice the size moved 15 solution energies by 0.05 eV on average (1.4% of their size, and 0.19 eV at most). VASP in our DFT code's place moved 9 solution energies by 0.01 eV on average (0.3% of their size, and 0.03 eV at most).", "host": {"name": "Ta₂AlC", "structure": "layered MAX phase", "space_group": "P6_3/mmc (194)", "r²SCAN lattice constants, Å": [3.076, 3.076, 13.93], "r²SCAN bulk modulus, GPa": 205, "supercell": "128 sites, at least 12.3 Å from their images", "formation energy, eV per atom": {"r²SCAN": -0.62, "PBEsol": -0.58, "RPBE": -0.56, "optB86b-vdW": -0.57}}, "sites": {"on the Ta site": {"solution energy, eV": {"against pure Ta": {"r²SCAN": 2.0, "PBEsol": 1.96, "RPBE": 1.81, "optB86b-vdW": 1.89}}, "agreement": "r²SCAN, PBEsol, RPBE and optB86b-vdW put it from 1.81 to 2.00 eV, a spread of 9% of r²SCAN's value.", "in r²SCAN": {"guest's nearest atoms' distances, Å": {"C": [2.13, 2.14, 2.14]}, "guest's Bader charge, e": 0.49, "guest's Bader volume, Å³": 12.0, "guest's moment, μB": 2.87, "relaxation volume, Å³": -3.2, "those distances in the perfect crystal, Å": {"C": [2.18, 2.18, 2.18]}, "guest's distance from the site, Å": 0.04, "largest move of a host atom, Å": 0.08, "strain energy of the fixed cell, eV": 0.0, "atoms around the guest (x y z from it, Å)": "C 0.00 -1.76 -1.20; C 1.53 0.89 -1.20; C -1.53 0.89 -1.20; Al -1.47 -0.84 2.24; Al 1.48 -0.84 2.24; Al 0.00 1.72 2.24; Ta 1.52 -0.86 -2.46; Ta -1.52 -0.86 -2.46; Ta 0.00 1.78 -2.46; Ta 1.51 -2.64 0.03; Ta -1.52 -2.64 0.03; Ta 3.05 0.01 0.03; Ta -3.05 0.01 0.03; Ta 1.53 2.64 0.04; Ta -1.53 2.64 0.04"}}, "on the Al site": {"solution energy, eV": {"against pure Al": {"r²SCAN": 1.07, "PBEsol": 1.27, "RPBE": 0.98, "optB86b-vdW": 1.19}}, "agreement": "r²SCAN, PBEsol, RPBE and optB86b-vdW put it from 0.98 to 1.27 eV, a spread of 27% of r²SCAN's value.", "in r²SCAN": {"guest's nearest atoms' distances, Å": {"Ta": [2.84, 2.84, 2.84, 2.85, 2.86, 2.86], "Al": [2.99, 2.99, 3.0, 3.0, 3.01, 3.02]}, "guest's moment, μB": 2.88, "relaxation volume, Å³": -0.1, "those distances in the perfect crystal, Å": {"Ta": [2.85, 2.85, 2.85, 2.85, 2.85, 2.85], "Al": [3.08, 3.08, 3.08, 3.08, 3.08, 3.08]}, "guest's distance from the site, Å": 0.02, "largest move of a host atom, Å": 0.08, "strain energy of the fixed cell, eV": 0.0, "atoms around the guest (x y z from it, Å)": "Ta -1.52 0.86 -2.24; Ta 1.53 0.86 -2.24; Ta -1.52 0.86 2.24; Ta 1.53 0.86 2.24; Ta 0.00 -1.78 -2.23; Ta 0.00 -1.78 2.24; Al -1.51 2.58 0.00; Al 1.52 2.58 0.00; Al -3.00 0.00 0.00; Al 3.00 0.00 0.00; Al -1.49 -2.62 0.00; Al 1.49 -2.62 0.00"}}, "on the C site": {"solution energy, eV": {"against pure C": {"r²SCAN": 6.02, "PBEsol": 5.33, "RPBE": 5.26, "optB86b-vdW": 5.23}}, "agreement": "r²SCAN, PBEsol, RPBE and optB86b-vdW put it from 5.23 to 6.02 eV, a spread of 13% of r²SCAN's value.", "in r²SCAN": {"guest's nearest atoms' distances, Å": {"Ta": [2.27, 2.27, 2.27, 2.27, 2.27, 2.27]}, "guest's moment, μB": 0.0, "relaxation volume, Å³": 14.6, "those distances in the perfect crystal, Å": {"Ta": [2.18, 2.18, 2.18, 2.18, 2.18, 2.18]}, "guest's distance from the site, Å": 0.0, "largest move of a host atom, Å": 0.1, "strain energy of the fixed cell, eV": 0.07, "atoms around the guest (x y z from it, Å)": "Ta 0.00 1.86 1.30; Ta 0.00 -1.86 -1.30; Ta 1.62 -0.93 1.29; Ta -1.62 -0.93 1.29; Ta 1.62 0.93 -1.30; Ta -1.62 0.93 -1.30; C 1.56 -2.70 0.00; C 1.56 2.70 0.00; C -1.56 -2.70 0.00; C -1.56 2.70 0.00; C 3.12 0.00 0.00; C -3.12 0.00 0.00"}}, "added, as an interstitial": {"solution energy, eV": {"r²SCAN": 1.69, "PBEsol": 1.54, "RPBE": 1.57, "optB86b-vdW": 1.51}, "agreement": "r²SCAN, PBEsol, RPBE and optB86b-vdW put it from 1.51 to 1.69 eV, a spread of 11% of r²SCAN's value.", "in r²SCAN": {"form": "The guest lies off the sites, 1.1 Å from the nearest. Empty or shared site: Al (1.1 Å from the guest). An atom of Al lies off the sites, 2.24 Å from the guest.", "guest's nearest atoms' distances, Å": {"Al": [2.24, 2.32, 2.48, 2.9], "Ta": [2.6, 2.6, 2.83, 2.83]}, "guest's moment, μB": 1.93, "relaxation volume, Å³": 9.1, "atoms around the guest (x y z from it, Å)": "Al 1.31 -1.81 0.00; Al -1.52 1.75 0.00; Al 1.83 1.68 0.00; Ta -1.32 -0.17 -2.24; Ta -1.32 -0.17 2.24; Ta 1.77 -0.18 -2.20; Ta 1.77 -0.18 2.20; Al -2.69 -1.06 0.00; Ta 0.21 2.46 -2.20; Ta 0.21 2.46 2.20", "strain energy of the fixed cell, eV": 0.03}}}, "run_times": ["r²SCAN relaxation of the perfect supercell, in our DFT code (128 atoms): 80 s on 16 vCPUs (AMD EPYC).", "r²SCAN single points at the full cutoff, on the fine mesh with a search for lower electronic states, and on the coarse mesh, in our DFT code (128 atoms): 576 s on 32 vCPUs (AMD EPYC).", "single points in PBEsol, RPBE, optB86b-vdW, in our DFT code (128 atoms): 122 s on 8 vCPUs (AMD EPYC).", "relaxations of a reference crystal or molecule in each functional, in our DFT code, 10 runs (1 to 8 atoms): 5 to 56 s each on 8 vCPUs (AMD EPYC, Intel Xeon).", "a search for single sites' forms with the learned potential PET-OMat-S 1.0, which only proposes structures, 3 runs (128 atoms): 99 to 146 s each on 4 vCPUs (AMD EPYC).", "r²SCAN relaxations of one site, in our DFT code, 3 runs (128 atoms): 392 to 938 s each on 8 vCPUs (AMD EPYC 9755, Intel Xeon 6975P-C).", "r²SCAN single points at the full cutoff, on the fine mesh with a search for lower electronic states, and on the coarse mesh, in our DFT code, 9 runs (128 to 129 atoms): 34 to 47 s each on one H100.", "single points in PBEsol, RPBE, optB86b-vdW, in our DFT code, 4 runs (128 to 129 atoms): 15 to 117 s each on one H100.", "a search for forms and paths with the learned potential PET-OMat-S 1.0, which only proposes structures (129 atoms): 1,297 s on 8 vCPUs (AMD EPYC).", "a stretch of the search for the lowest path, which is many r²SCAN relaxations and elastic bands, in our DFT code (129 atoms): 1,411 s on one H100."]}